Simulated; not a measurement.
{"formula": "La6IrI10", "space_group": "P-1", "property": "orbital make-up of the electronic states", "method": {"name": "r²SCAN+rVV10, with Löwdin's projections of the states", "program": "our DFT code", "known_error": "In our tests on 61 crystals, our DFT code and VASP agreed within 0.05 eV on a centre and 1 point on a share nine times in ten, but another choice of orbitals often changes a share by 10 to 60% of itself, and typically moves a centre by 0.1 eV, or by 0.3 for an early metal's d and 0.7 for a metal's p."}, "notes": ["Our DFT code projects the states on free atoms' orbitals, made orthogonal by Löwdin's method, and our own script averages over energy, so counts and shares are approximate.", "A shell's centre is the mean energy of the middle 80% of its filled states, over all its element's atoms, and its marks are the means around their 10% and 90% points. Its count includes its share of the bonds, so a formally empty shell has one too.", "Energies are from the valence-band top, and states are counted down to −12 eV, or −17 for La 5d and I 5p. A shell may have gaps between its marks, so its centre is a mean and needn't be a level. Weight in a distant band can pull a mark far out, and the centre too.", "The shares of the highest filled and the lowest empty state are means over any states that are degenerate with them. Those within 0.3 eV can differ, since a flatter band nearby can outweigh that state.", "The rest of the states lies in shells that aren't named, such as most elements' outer s, or in no orbital, as between the atoms. Most metals' empty p shells aren't projected on, so their neighbours' counts and shares take in part of that weight.", "The d shell of La is wide enough to take in part of the neighbours' states, so its weight in the filled states can be too high.", "The f shell of La is empty in the free atom, so its count is mixed in from other states, and its weight in the filled states depends much on the projection.", "r²SCAN puts the empty f levels of La too low, so their share of the lowest empty states can be too high.", "These states are calculated without spin–orbit coupling, which would split I 5p and Ir 5d.", "The remaining notes are on the crystal's structure and ground state.", "r²SCAN+rVV10 can choose the wrong magnetic order, or give one to a crystal that really has none."], "caution": "The crystal's structure or ground state is in some doubt; see the notes after the results.", "structure": {"cell": {"a": 8.03, "b": 9.897, "c": 10.082, "alpha": 108.76, "beta": 106.33, "gamma": 97.26}, "sites": [["La", "2i", 0.0233, 0.9044, 0.6986], ["La", "2i", 0.1138, 0.7604, 0.0371], ["La", "2i", 0.3684, 0.181, 0.1385], ["Ir", "1a", 0, 0, 0], ["I", "2i", 0.089, 0.8139, 0.3684], ["I", "2i", 0.1969, 0.6312, 0.7251], ["I", "2i", 0.274, 0.4698, 0.0854], ["I", "2i", 0.3793, 0.2784, 0.4733], ["I", "2i", 0.4489, 0.0916, 0.8149]], "relaxed_in": "r²SCAN+rVV10", "starting_structure": "a guess, made by putting other elements into another crystal's structure, and relaxing or resizing it with learned potentials"}, "values": {"filled_shells": {"La 5d": {"electrons_per_atom": 2.0, "centre_eV": -3.03, "lower_mark_eV": null, "upper_mark_eV": -0.2}, "La 4f": {"electrons_per_atom": 0.2, "centre_eV": -2.76, "lower_mark_eV": -4.3, "upper_mark_eV": -0.2}, "Ir 5d": {"electrons_per_atom": 7.7, "centre_eV": -2.93, "lower_mark_eV": -3.4, "upper_mark_eV": -2.6}, "I 5p": {"electrons_per_atom": 5.3, "centre_eV": -4.13, "lower_mark_eV": -5.1, "upper_mark_eV": -3.2}}, "shares_within_0.3_eV_of_the_valence_band_top_percent": {"La 5d": 73, "I 5p": 6, "La 4f": 5, "the rest": 16}, "shares_within_0.3_eV_of_the_conduction_band_bottom_percent": {"La 5d": 70, "La 4f": 8, "I 5p": 7, "Ir 5d": 1, "the rest": 14}, "shares_of_the_highest_filled_state_percent": {"La 5d": 68, "I 5p": 8, "La 4f": 7, "the rest": 16}, "shares_of_the_lowest_empty_state_percent": {"La 5d": 73, "I 5p": 6, "La 4f": 6, "Ir 5d": 1, "the rest": 15}}, "ground_state": {"method": "r²SCAN+rVV10", "program": "our DFT code", "energy_above_hull_meV_per_atom": 12, "magnetic_order": "antiferromagnetic"}, "notes_on_the_results": {"notes": ["Part of La 5d lies far down, among the s bands, which pull its lower mark down to −8.0 eV, so that isn't given as a value.", "The remaining notes are on the crystal's structure and ground state.", "Each spin is spread over several atoms or lies between them. The spin density's absolute value adds up to 1.26 μB per formula unit, and the moments within atomic spheres, without their signs, to 0.40. The state that counts as parallel spins has a net moment of 1.00 μB per formula unit.", "The ground state's band edges weren't searched for again with spin–orbit coupling, so its gap with that may be too wide.", "In r²SCAN+rVV10, a gap as narrow as this crystal's is often half the real one, or less."]}, "run_times": {"this_property": ["Our DFT code, r²SCAN+rVV10 single point with density of states (34 atoms, 48 k-points, 168-point k-mesh for the density of states, spin-polarised): 38 min on 16 vCPUs (Intel Xeon)."]}}